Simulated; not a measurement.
{"series": "Thermal ALD from [RhCl(CO)2]2 and N2H4", "what_changes": "the film or its face", "about": "These values are gathered from the members' own records, and the series may have further members that aren't given here. A pair of members is compared in the methods that have both. The methods disagree on it if two put it in opposite orders, each by more than any stated margin, and it's otherwise too close to tell if one is within that margin. Signs are counted likewise. A percentage is null where the mean size is within the margin. Agreement between methods doesn't show that they're right.", "quantities": [{"quantity": "the lowest temperature at which the film grows, limited or not, in K", "methods_and_checks": ["Our own mean-field simulations of thermal ALD on one face of the film, every 25 °C from 50 to 650 °C, with rate constants from plane-wave DFT: rev-vdW-DF2's structures and vibrations, and each functional's single points. Doses are 10 Pa of the precursor for 2 s and 100 Pa of each co-reactant for 10 s. optB88-vdW is close kin to rev-vdW-DF2, and RPBE has no dispersion, which can give a molecule a false barrier to landing. The model has only the film's own surface and buries free carbon only where a quantity says so, so it can miss the decomposition that ends a real window. It assumes that by-products never return, so that an uphill cycle can run, that a dose of Si or B limits itself, and that just one layer of a compound film can react in a cycle, and mixes freely. It also assumes that H and a co-reactant's own species don't crowd the precursor's, though in DFT's layers they do. Many windows rest on that, so a note gives rev-vdW-DF2's value with shared crowding where it differs. Each cycle has its own list of steps, whose choice can change a carbon-bearing precursor's growth hundreds of times, and decide whether there is any. A full layer can jam, since a step's products need their whole size in it, which can give a false lack of growth. Growth counts as the film's where it's near its composition, the precursor doesn't go on depositing with its residues, and no one foreign solid stays favoured, with over one atom a nm² of its foreign elements on the face, through all the doses (in unlimited growth, the precursor's) of the last cycle, or of most of the last ones where they swing. One usually is after some dose, so a real film may be impure. Growth doesn't count as self-limited where a longer dose of the precursor, or of a co-reactant with Al or Zn, was found to raise the deposit steeply, to several layers. All four functionals put every checked deposition from a halide, a carbonyl or RuO4 too far uphill, by about half of its enthalpy's mean size, so a lack of growth, or etching, may be false even where they agree. This model missed our pass mark against published processes (70% of each outcome right, and temperatures within 50 K, better than guessing their median and 75% in order). So did an earlier version, whose cases guided its changes. It ran at its own doses, on flat faces, and is fitted to no case, but wasn't built blind to any. Growth counted, self-limited or not, at any temperature that the paper tried, unless one foreign solid stayed favoured. The figures are rev-vdW-DF2's. Its new cases are too few for a pass. Of 6 processes that grew the metal, it grew it in 3, but all of those are just old cases with one more dose. In 6 that grew an oxide or a nitride, it grew no metal, but nothing else either. For 7 precursors, its temperatures of decomposition were a mean 219 K from the published ones (42% of the absolute temperature; +162 K with its sign), or 120 K (23%; +40 K) if their carbon can become graphite, against 85 K for guessing their median. Many of the published ones are only upper bounds, and one is disputed. On the old cases, which are no test of the changes, it grew the metal in 19 of the 24 that did (RPBE in 4, and rev-vdW-DF2 in 2 if every adsorbate crowds every other), and wrongly in 3 of the 11 that didn't. It was off by 78 K (16%; +58 K) in 18 lowest reported temperatures of growth, against 47 K for guessing, and by 267 K (50%; +255 K) in 8 of decomposition, or 126 K (24%; +37 K) with graphite, against 86 K. Temperatures outside 50 to 650 °C count as those ends, and without graphite 9 of the 15 precursors didn't decompose below 650 °C. Most of the processes that grew the metal burn the ligands of Ru, Rh or Ir, and none confirms the model's growth from a chloride, or of a silicide or an aluminide. The model also missed our pass mark on published processes for Co, Cu, Ni, Pt, W and four nitrides, with no silicide or aluminide among them. They were listed beforehand, but the model was then changed after runs on closely related cycles, and a few weren't calculated. In rev-vdW-DF2 it grew the metal in 13 of 15 that did (7 if every adsorbate crowds every other, and 4 in RPBE), though two of those were only a Cu precursor's own decomposition. The count stayed at 13 until more of nitrogen's steps were added, which made it 14, but that came after these results had been seen, so the gain is no test. It grew the metal in just 2 of 12 more that had been set aside as poorer tests. It grew a conducting nitride in 2 of 10 that did, and only from 450 °C. Of 28 that gave an oxide, another nitride or nothing, it wrongly grew the conductor in 11 (4 with that crowding), and nothing in 14. With O₂ or O₃ as the only co-reactant, all 12 processes of Co, Cu, Ni and W really gave oxides, but it gave the metal in 7. It was off by a mean 122 K (23% of the absolute temperature; +89 K with its sign) in 11 lowest reported temperatures of growth, most of all on the nitrides, against 79 K for guessing their median. In 11 temperatures of decomposition, many only bounds and none on Cu or Ni, it was off by 264 K (51%; +264 K), or 135 K (26%; +84 K) with graphite, against 66 K. Those figures count as 650 °C the 2 that didn't grow below that, and the 7 that didn't decompose (1 with graphite)."], "members": [{"member": "Rh(100)", "note": "Perhaps lower in optB88-vdW. With shared crowding, 373 K. Its outcome depends on steps whose tops weren't found. The precursor's carbon has no sink in the model's main runs, so any that stays shuts the face, and limits the growth by assumption. A lack of deposition by the precursor alone, or a window's upper end, is therefore no sign that it's stable. Only bare C atoms and chains become graphite, so any other fragments can jam the face, and delay that by over 100 K. RhCl3 (which is assumed to be as volatile as RhI3) leaves as fast as its vapour pressure in the model allows at 475 to 575 °C in rev-vdW-DF2; 550 to 650 °C in r²SCAN+rVV10; 525 to 650 °C in optB88-vdW. That rate is an upper bound, and the pressure can be several powers of ten off, so any etching, onset or end of growth there is unsure.", "rev-vdW-DF2": 348.0, "r²SCAN+rVV10": 348.0, "optB88-vdW": 323.0, "RPBE": 423.0}, {"member": "Rh(111)", "note": "With shared crowding, 498 K. The precursor's carbon has no sink in the model's main runs, so any that stays shuts the face, and limits the growth by assumption. A lack of deposition by the precursor alone, or a window's upper end, is therefore no sign that it's stable. Only bare C atoms and chains become graphite, so any other fragments can jam the face, and delay that by over 100 K. RhCl3 (which is assumed to be as volatile as RhI3) leaves as fast as its vapour pressure in the model allows at 475 to 650 °C in rev-vdW-DF2; 550 to 650 °C in r²SCAN+rVV10; 525 to 650 °C in optB88-vdW. That rate is an upper bound, and the pressure can be several powers of ten off, so any etching, onset or end of growth there is unsure.", "rev-vdW-DF2": 423.0, "r²SCAN+rVV10": 448.0, "optB88-vdW": 448.0, "RPBE": 423.0}, {"member": "Rh(211)", "note": "Perhaps lower in rev-vdW-DF2, optB88-vdW and RPBE. In the model all sites are alike, and each fragment and top has the best place that was found, so on this face every site can act as the step's edge, and the terraces have no paths of their own. The precursor's carbon has no sink in the model's main runs, so any that stays shuts the face, and limits the growth by assumption. A lack of deposition by the precursor alone, or a window's upper end, is therefore no sign that it's stable. Only bare C atoms and chains become graphite, so any other fragments can jam the face, and delay that by over 100 K. RhCl3 (which is assumed to be as volatile as RhI3) leaves as fast as its vapour pressure in the model allows at 475 to 575 °C in rev-vdW-DF2; 550 to 650 °C in r²SCAN+rVV10; 525 to 650 °C in optB88-vdW. That rate is an upper bound, and the pressure can be several powers of ten off, so any etching, onset or end of growth there is unsure.", "rev-vdW-DF2": 323.0, "r²SCAN+rVV10": 348.0, "optB88-vdW": 323.0, "RPBE": 323.0}], "agreement": {"margin": 25.0, "all methods but RPBE": {"on_each_member's_sign": {"agree": 3, "disagree": 0}, "on_each_pair's_order": {"agree": 2, "disagree": 0, "too_close_to_tell": 1}}, "all methods": {"on_each_member's_sign": {"agree": 3, "disagree": 0}, "on_each_pair's_order": {"agree": 1, "disagree": 0, "too_close_to_tell": 2}}, "r²SCAN+rVV10 against rev-vdW-DF2": {"on_each_member's_sign": {"agree": 3, "disagree": 0}, "on_each_pair's_order": {"agree": 2, "disagree": 0, "too_close_to_tell": 1}, "mean_difference": 16.7, "mean_absolute_difference_as_percent_of_the_mean_size": 4.6, "mean_absolute_difference_in_changes_between_members_as_percent_of_their_mean_size": 25.0}, "optB88-vdW against rev-vdW-DF2": {"on_each_member's_sign": {"agree": 3, "disagree": 0}, "on_each_pair's_order": {"agree": 2, "disagree": 0, "too_close_to_tell": 1}, "mean_difference": 0.0, "mean_absolute_difference_as_percent_of_the_mean_size": 4.6}, "RPBE against rev-vdW-DF2": {"on_each_member's_sign": {"agree": 3, "disagree": 0}, "on_each_pair's_order": {"agree": 1, "disagree": 0, "too_close_to_tell": 2}, "mean_difference": 25.0, "mean_absolute_difference_as_percent_of_the_mean_size": 6.9, "mean_absolute_difference_in_changes_between_members_as_percent_of_their_mean_size": 75.0}}}, {"quantity": "the lowest temperature at which the precursor by itself goes on depositing its metal, or a carbide, nitride, oxide or phosphide of it, in K", "methods_and_checks": ["Our own mean-field simulations of thermal ALD on one face of the film, every 25 °C from 50 to 650 °C, with rate constants from plane-wave DFT: rev-vdW-DF2's structures and vibrations, and each functional's single points. Doses are 10 Pa of the precursor for 2 s and 100 Pa of each co-reactant for 10 s. optB88-vdW is close kin to rev-vdW-DF2, and RPBE has no dispersion, which can give a molecule a false barrier to landing. The model has only the film's own surface and buries free carbon only where a quantity says so, so it can miss the decomposition that ends a real window. It assumes that by-products never return, so that an uphill cycle can run, that a dose of Si or B limits itself, and that just one layer of a compound film can react in a cycle, and mixes freely. It also assumes that H and a co-reactant's own species don't crowd the precursor's, though in DFT's layers they do. Many windows rest on that, so a note gives rev-vdW-DF2's value with shared crowding where it differs. Each cycle has its own list of steps, whose choice can change a carbon-bearing precursor's growth hundreds of times, and decide whether there is any. A full layer can jam, since a step's products need their whole size in it, which can give a false lack of growth. Growth counts as the film's where it's near its composition, the precursor doesn't go on depositing with its residues, and no one foreign solid stays favoured, with over one atom a nm² of its foreign elements on the face, through all the doses (in unlimited growth, the precursor's) of the last cycle, or of most of the last ones where they swing. One usually is after some dose, so a real film may be impure. Growth doesn't count as self-limited where a longer dose of the precursor, or of a co-reactant with Al or Zn, was found to raise the deposit steeply, to several layers. All four functionals put every checked deposition from a halide, a carbonyl or RuO4 too far uphill, by about half of its enthalpy's mean size, so a lack of growth, or etching, may be false even where they agree. This model missed our pass mark against published processes (70% of each outcome right, and temperatures within 50 K, better than guessing their median and 75% in order). So did an earlier version, whose cases guided its changes. It ran at its own doses, on flat faces, and is fitted to no case, but wasn't built blind to any. Growth counted, self-limited or not, at any temperature that the paper tried, unless one foreign solid stayed favoured. The figures are rev-vdW-DF2's. Its new cases are too few for a pass. Of 6 processes that grew the metal, it grew it in 3, but all of those are just old cases with one more dose. In 6 that grew an oxide or a nitride, it grew no metal, but nothing else either. For 7 precursors, its temperatures of decomposition were a mean 219 K from the published ones (42% of the absolute temperature; +162 K with its sign), or 120 K (23%; +40 K) if their carbon can become graphite, against 85 K for guessing their median. Many of the published ones are only upper bounds, and one is disputed. On the old cases, which are no test of the changes, it grew the metal in 19 of the 24 that did (RPBE in 4, and rev-vdW-DF2 in 2 if every adsorbate crowds every other), and wrongly in 3 of the 11 that didn't. It was off by 78 K (16%; +58 K) in 18 lowest reported temperatures of growth, against 47 K for guessing, and by 267 K (50%; +255 K) in 8 of decomposition, or 126 K (24%; +37 K) with graphite, against 86 K. Temperatures outside 50 to 650 °C count as those ends, and without graphite 9 of the 15 precursors didn't decompose below 650 °C. Most of the processes that grew the metal burn the ligands of Ru, Rh or Ir, and none confirms the model's growth from a chloride, or of a silicide or an aluminide. The model also missed our pass mark on published processes for Co, Cu, Ni, Pt, W and four nitrides, with no silicide or aluminide among them. They were listed beforehand, but the model was then changed after runs on closely related cycles, and a few weren't calculated. In rev-vdW-DF2 it grew the metal in 13 of 15 that did (7 if every adsorbate crowds every other, and 4 in RPBE), though two of those were only a Cu precursor's own decomposition. The count stayed at 13 until more of nitrogen's steps were added, which made it 14, but that came after these results had been seen, so the gain is no test. It grew the metal in just 2 of 12 more that had been set aside as poorer tests. It grew a conducting nitride in 2 of 10 that did, and only from 450 °C. Of 28 that gave an oxide, another nitride or nothing, it wrongly grew the conductor in 11 (4 with that crowding), and nothing in 14. With O₂ or O₃ as the only co-reactant, all 12 processes of Co, Cu, Ni and W really gave oxides, but it gave the metal in 7. It was off by a mean 122 K (23% of the absolute temperature; +89 K with its sign) in 11 lowest reported temperatures of growth, most of all on the nitrides, against 79 K for guessing their median. In 11 temperatures of decomposition, many only bounds and none on Cu or Ni, it was off by 264 K (51%; +264 K), or 135 K (26%; +84 K) with graphite, against 66 K. Those figures count as 650 °C the 2 that didn't grow below that, and the 7 that didn't decompose (1 with graphite)."], "members": [{"member": "Rh(100)", "note": "Its outcome depends on steps whose tops weren't found. The precursor's carbon has no sink in the model's main runs, so any that stays shuts the face, and limits the growth by assumption. A lack of deposition by the precursor alone, or a window's upper end, is therefore no sign that it's stable. Only bare C atoms and chains become graphite, so any other fragments can jam the face, and delay that by over 100 K. RhCl3 (which is assumed to be as volatile as RhI3) leaves as fast as its vapour pressure in the model allows at 475 to 575 °C in rev-vdW-DF2; 550 to 650 °C in r²SCAN+rVV10; 525 to 650 °C in optB88-vdW. That rate is an upper bound, and the pressure can be several powers of ten off, so any etching, onset or end of growth there is unsure.", "rev-vdW-DF2": 473.0, "r²SCAN+rVV10": 548.0, "optB88-vdW": 473.0, "RPBE": 448.0}, {"member": "Rh(111)", "note": "The precursor's carbon has no sink in the model's main runs, so any that stays shuts the face, and limits the growth by assumption. A lack of deposition by the precursor alone, or a window's upper end, is therefore no sign that it's stable. Only bare C atoms and chains become graphite, so any other fragments can jam the face, and delay that by over 100 K. RhCl3 (which is assumed to be as volatile as RhI3) leaves as fast as its vapour pressure in the model allows at 475 to 650 °C in rev-vdW-DF2; 550 to 650 °C in r²SCAN+rVV10; 525 to 650 °C in optB88-vdW. That rate is an upper bound, and the pressure can be several powers of ten off, so any etching, onset or end of growth there is unsure.", "rev-vdW-DF2": 523.0, "r²SCAN+rVV10": 573.0, "optB88-vdW": 523.0, "RPBE": 423.0}, {"member": "Rh(211)", "note": "In the model all sites are alike, and each fragment and top has the best place that was found, so on this face every site can act as the step's edge, and the terraces have no paths of their own. The precursor's carbon has no sink in the model's main runs, so any that stays shuts the face, and limits the growth by assumption. A lack of deposition by the precursor alone, or a window's upper end, is therefore no sign that it's stable. Only bare C atoms and chains become graphite, so any other fragments can jam the face, and delay that by over 100 K. RhCl3 (which is assumed to be as volatile as RhI3) leaves as fast as its vapour pressure in the model allows at 475 to 575 °C in rev-vdW-DF2; 550 to 650 °C in r²SCAN+rVV10; 525 to 650 °C in optB88-vdW. That rate is an upper bound, and the pressure can be several powers of ten off, so any etching, onset or end of growth there is unsure.", "rev-vdW-DF2": 448.0, "r²SCAN+rVV10": 498.0, "optB88-vdW": 473.0, "RPBE": 423.0}], "agreement": {"margin": 25.0, "all methods but RPBE": {"on_each_member's_sign": {"agree": 3, "disagree": 0}, "on_each_pair's_order": {"agree": 1, "disagree": 0, "too_close_to_tell": 2}}, "all methods": {"on_each_member's_sign": {"agree": 3, "disagree": 0}, "on_each_pair's_order": {"agree": 0, "disagree": 0, "too_close_to_tell": 3}}, "r²SCAN+rVV10 against rev-vdW-DF2": {"on_each_member's_sign": {"agree": 3, "disagree": 0}, "on_each_pair's_order": {"agree": 1, "disagree": 0, "too_close_to_tell": 2}, "mean_difference": 58.3, "mean_absolute_difference_as_percent_of_the_mean_size": 12.1, "mean_absolute_difference_in_changes_between_members_as_percent_of_their_mean_size": 33.3}, "optB88-vdW against rev-vdW-DF2": {"on_each_member's_sign": {"agree": 3, "disagree": 0}, "on_each_pair's_order": {"agree": 2, "disagree": 0, "too_close_to_tell": 1}, "mean_difference": 8.33, "mean_absolute_difference_as_percent_of_the_mean_size": 1.7, "mean_absolute_difference_in_changes_between_members_as_percent_of_their_mean_size": 33.3}, "RPBE against rev-vdW-DF2": {"on_each_member's_sign": {"agree": 3, "disagree": 0}, "on_each_pair's_order": {"agree": 0, "disagree": 0, "too_close_to_tell": 3}, "mean_absolute_difference_as_percent_of_the_mean_size": 10.4, "mean_absolute_difference_in_changes_between_members_as_percent_of_their_mean_size": 100.0}}}, {"quantity": "the lowest temperature at which the precursor by itself goes on depositing if its carbon can also become graphite with no barrier, in K", "methods_and_checks": ["Our own mean-field simulations of thermal ALD on one face of the film, every 25 °C from 50 to 650 °C, with rate constants from plane-wave DFT: rev-vdW-DF2's structures and vibrations, and each functional's single points. Doses are 10 Pa of the precursor for 2 s and 100 Pa of each co-reactant for 10 s. optB88-vdW is close kin to rev-vdW-DF2, and RPBE has no dispersion, which can give a molecule a false barrier to landing. The model has only the film's own surface and buries free carbon only where a quantity says so, so it can miss the decomposition that ends a real window. It assumes that by-products never return, so that an uphill cycle can run, that a dose of Si or B limits itself, and that just one layer of a compound film can react in a cycle, and mixes freely. It also assumes that H and a co-reactant's own species don't crowd the precursor's, though in DFT's layers they do. Many windows rest on that, so a note gives rev-vdW-DF2's value with shared crowding where it differs. Each cycle has its own list of steps, whose choice can change a carbon-bearing precursor's growth hundreds of times, and decide whether there is any. A full layer can jam, since a step's products need their whole size in it, which can give a false lack of growth. Growth counts as the film's where it's near its composition, the precursor doesn't go on depositing with its residues, and no one foreign solid stays favoured, with over one atom a nm² of its foreign elements on the face, through all the doses (in unlimited growth, the precursor's) of the last cycle, or of most of the last ones where they swing. One usually is after some dose, so a real film may be impure. Growth doesn't count as self-limited where a longer dose of the precursor, or of a co-reactant with Al or Zn, was found to raise the deposit steeply, to several layers. All four functionals put every checked deposition from a halide, a carbonyl or RuO4 too far uphill, by about half of its enthalpy's mean size, so a lack of growth, or etching, may be false even where they agree. This model missed our pass mark against published processes (70% of each outcome right, and temperatures within 50 K, better than guessing their median and 75% in order). So did an earlier version, whose cases guided its changes. It ran at its own doses, on flat faces, and is fitted to no case, but wasn't built blind to any. Growth counted, self-limited or not, at any temperature that the paper tried, unless one foreign solid stayed favoured. The figures are rev-vdW-DF2's. Its new cases are too few for a pass. Of 6 processes that grew the metal, it grew it in 3, but all of those are just old cases with one more dose. In 6 that grew an oxide or a nitride, it grew no metal, but nothing else either. For 7 precursors, its temperatures of decomposition were a mean 219 K from the published ones (42% of the absolute temperature; +162 K with its sign), or 120 K (23%; +40 K) if their carbon can become graphite, against 85 K for guessing their median. Many of the published ones are only upper bounds, and one is disputed. On the old cases, which are no test of the changes, it grew the metal in 19 of the 24 that did (RPBE in 4, and rev-vdW-DF2 in 2 if every adsorbate crowds every other), and wrongly in 3 of the 11 that didn't. It was off by 78 K (16%; +58 K) in 18 lowest reported temperatures of growth, against 47 K for guessing, and by 267 K (50%; +255 K) in 8 of decomposition, or 126 K (24%; +37 K) with graphite, against 86 K. Temperatures outside 50 to 650 °C count as those ends, and without graphite 9 of the 15 precursors didn't decompose below 650 °C. Most of the processes that grew the metal burn the ligands of Ru, Rh or Ir, and none confirms the model's growth from a chloride, or of a silicide or an aluminide. The model also missed our pass mark on published processes for Co, Cu, Ni, Pt, W and four nitrides, with no silicide or aluminide among them. They were listed beforehand, but the model was then changed after runs on closely related cycles, and a few weren't calculated. In rev-vdW-DF2 it grew the metal in 13 of 15 that did (7 if every adsorbate crowds every other, and 4 in RPBE), though two of those were only a Cu precursor's own decomposition. The count stayed at 13 until more of nitrogen's steps were added, which made it 14, but that came after these results had been seen, so the gain is no test. It grew the metal in just 2 of 12 more that had been set aside as poorer tests. It grew a conducting nitride in 2 of 10 that did, and only from 450 °C. Of 28 that gave an oxide, another nitride or nothing, it wrongly grew the conductor in 11 (4 with that crowding), and nothing in 14. With O₂ or O₃ as the only co-reactant, all 12 processes of Co, Cu, Ni and W really gave oxides, but it gave the metal in 7. It was off by a mean 122 K (23% of the absolute temperature; +89 K with its sign) in 11 lowest reported temperatures of growth, most of all on the nitrides, against 79 K for guessing their median. In 11 temperatures of decomposition, many only bounds and none on Cu or Ni, it was off by 264 K (51%; +264 K), or 135 K (26%; +84 K) with graphite, against 66 K. Those figures count as 650 °C the 2 that didn't grow below that, and the 7 that didn't decompose (1 with graphite)."], "members": [{"member": "Rh(100)", "note": "Its outcome depends on steps whose tops weren't found. The precursor's carbon has no sink in the model's main runs, so any that stays shuts the face, and limits the growth by assumption. A lack of deposition by the precursor alone, or a window's upper end, is therefore no sign that it's stable. Only bare C atoms and chains become graphite, so any other fragments can jam the face, and delay that by over 100 K. RhCl3 (which is assumed to be as volatile as RhI3) leaves as fast as its vapour pressure in the model allows at 475 to 575 °C in rev-vdW-DF2; 550 to 650 °C in r²SCAN+rVV10; 525 to 650 °C in optB88-vdW. That rate is an upper bound, and the pressure can be several powers of ten off, so any etching, onset or end of growth there is unsure.", "rev-vdW-DF2": 473.0, "r²SCAN+rVV10": 548.0, "optB88-vdW": 473.0, "RPBE": 448.0}, {"member": "Rh(111)", "note": "The precursor's carbon has no sink in the model's main runs, so any that stays shuts the face, and limits the growth by assumption. A lack of deposition by the precursor alone, or a window's upper end, is therefore no sign that it's stable. Only bare C atoms and chains become graphite, so any other fragments can jam the face, and delay that by over 100 K. RhCl3 (which is assumed to be as volatile as RhI3) leaves as fast as its vapour pressure in the model allows at 475 to 650 °C in rev-vdW-DF2; 550 to 650 °C in r²SCAN+rVV10; 525 to 650 °C in optB88-vdW. That rate is an upper bound, and the pressure can be several powers of ten off, so any etching, onset or end of growth there is unsure.", "rev-vdW-DF2": 523.0, "r²SCAN+rVV10": 573.0, "optB88-vdW": 523.0, "RPBE": 423.0}, {"member": "Rh(211)", "note": "In the model all sites are alike, and each fragment and top has the best place that was found, so on this face every site can act as the step's edge, and the terraces have no paths of their own. The precursor's carbon has no sink in the model's main runs, so any that stays shuts the face, and limits the growth by assumption. A lack of deposition by the precursor alone, or a window's upper end, is therefore no sign that it's stable. Only bare C atoms and chains become graphite, so any other fragments can jam the face, and delay that by over 100 K. RhCl3 (which is assumed to be as volatile as RhI3) leaves as fast as its vapour pressure in the model allows at 475 to 575 °C in rev-vdW-DF2; 550 to 650 °C in r²SCAN+rVV10; 525 to 650 °C in optB88-vdW. That rate is an upper bound, and the pressure can be several powers of ten off, so any etching, onset or end of growth there is unsure.", "rev-vdW-DF2": 448.0, "r²SCAN+rVV10": 498.0, "optB88-vdW": 473.0, "RPBE": 423.0}], "agreement": {"margin": 25.0, "all methods but RPBE": {"on_each_member's_sign": {"agree": 3, "disagree": 0}, "on_each_pair's_order": {"agree": 1, "disagree": 0, "too_close_to_tell": 2}}, "all methods": {"on_each_member's_sign": {"agree": 3, "disagree": 0}, "on_each_pair's_order": {"agree": 0, "disagree": 0, "too_close_to_tell": 3}}, "r²SCAN+rVV10 against rev-vdW-DF2": {"on_each_member's_sign": {"agree": 3, "disagree": 0}, "on_each_pair's_order": {"agree": 1, "disagree": 0, "too_close_to_tell": 2}, "mean_difference": 58.3, "mean_absolute_difference_as_percent_of_the_mean_size": 12.1, "mean_absolute_difference_in_changes_between_members_as_percent_of_their_mean_size": 33.3}, "optB88-vdW against rev-vdW-DF2": {"on_each_member's_sign": {"agree": 3, "disagree": 0}, "on_each_pair's_order": {"agree": 2, "disagree": 0, "too_close_to_tell": 1}, "mean_difference": 8.33, "mean_absolute_difference_as_percent_of_the_mean_size": 1.7, "mean_absolute_difference_in_changes_between_members_as_percent_of_their_mean_size": 33.3}, "RPBE against rev-vdW-DF2": {"on_each_member's_sign": {"agree": 3, "disagree": 0}, "on_each_pair's_order": {"agree": 0, "disagree": 0, "too_close_to_tell": 3}, "mean_absolute_difference_as_percent_of_the_mean_size": 10.4, "mean_absolute_difference_in_changes_between_members_as_percent_of_their_mean_size": 100.0}}}, {"quantity": "the width of the film's window of self-limited growth up to 400 °C, in K (25 for each temperature in it)", "methods_and_checks": ["Our own mean-field simulations of thermal ALD on one face of the film, every 25 °C from 50 to 650 °C, with rate constants from plane-wave DFT: rev-vdW-DF2's structures and vibrations, and each functional's single points. Doses are 10 Pa of the precursor for 2 s and 100 Pa of each co-reactant for 10 s. optB88-vdW is close kin to rev-vdW-DF2, and RPBE has no dispersion, which can give a molecule a false barrier to landing. The model has only the film's own surface and buries free carbon only where a quantity says so, so it can miss the decomposition that ends a real window. It assumes that by-products never return, so that an uphill cycle can run, that a dose of Si or B limits itself, and that just one layer of a compound film can react in a cycle, and mixes freely. It also assumes that H and a co-reactant's own species don't crowd the precursor's, though in DFT's layers they do. Many windows rest on that, so a note gives rev-vdW-DF2's value with shared crowding where it differs. Each cycle has its own list of steps, whose choice can change a carbon-bearing precursor's growth hundreds of times, and decide whether there is any. A full layer can jam, since a step's products need their whole size in it, which can give a false lack of growth. Growth counts as the film's where it's near its composition, the precursor doesn't go on depositing with its residues, and no one foreign solid stays favoured, with over one atom a nm² of its foreign elements on the face, through all the doses (in unlimited growth, the precursor's) of the last cycle, or of most of the last ones where they swing. One usually is after some dose, so a real film may be impure. Growth doesn't count as self-limited where a longer dose of the precursor, or of a co-reactant with Al or Zn, was found to raise the deposit steeply, to several layers. All four functionals put every checked deposition from a halide, a carbonyl or RuO4 too far uphill, by about half of its enthalpy's mean size, so a lack of growth, or etching, may be false even where they agree. This model missed our pass mark against published processes (70% of each outcome right, and temperatures within 50 K, better than guessing their median and 75% in order). So did an earlier version, whose cases guided its changes. It ran at its own doses, on flat faces, and is fitted to no case, but wasn't built blind to any. Growth counted, self-limited or not, at any temperature that the paper tried, unless one foreign solid stayed favoured. The figures are rev-vdW-DF2's. Its new cases are too few for a pass. Of 6 processes that grew the metal, it grew it in 3, but all of those are just old cases with one more dose. In 6 that grew an oxide or a nitride, it grew no metal, but nothing else either. For 7 precursors, its temperatures of decomposition were a mean 219 K from the published ones (42% of the absolute temperature; +162 K with its sign), or 120 K (23%; +40 K) if their carbon can become graphite, against 85 K for guessing their median. Many of the published ones are only upper bounds, and one is disputed. On the old cases, which are no test of the changes, it grew the metal in 19 of the 24 that did (RPBE in 4, and rev-vdW-DF2 in 2 if every adsorbate crowds every other), and wrongly in 3 of the 11 that didn't. It was off by 78 K (16%; +58 K) in 18 lowest reported temperatures of growth, against 47 K for guessing, and by 267 K (50%; +255 K) in 8 of decomposition, or 126 K (24%; +37 K) with graphite, against 86 K. Temperatures outside 50 to 650 °C count as those ends, and without graphite 9 of the 15 precursors didn't decompose below 650 °C. Most of the processes that grew the metal burn the ligands of Ru, Rh or Ir, and none confirms the model's growth from a chloride, or of a silicide or an aluminide. The model also missed our pass mark on published processes for Co, Cu, Ni, Pt, W and four nitrides, with no silicide or aluminide among them. They were listed beforehand, but the model was then changed after runs on closely related cycles, and a few weren't calculated. In rev-vdW-DF2 it grew the metal in 13 of 15 that did (7 if every adsorbate crowds every other, and 4 in RPBE), though two of those were only a Cu precursor's own decomposition. The count stayed at 13 until more of nitrogen's steps were added, which made it 14, but that came after these results had been seen, so the gain is no test. It grew the metal in just 2 of 12 more that had been set aside as poorer tests. It grew a conducting nitride in 2 of 10 that did, and only from 450 °C. Of 28 that gave an oxide, another nitride or nothing, it wrongly grew the conductor in 11 (4 with that crowding), and nothing in 14. With O₂ or O₃ as the only co-reactant, all 12 processes of Co, Cu, Ni and W really gave oxides, but it gave the metal in 7. It was off by a mean 122 K (23% of the absolute temperature; +89 K with its sign) in 11 lowest reported temperatures of growth, most of all on the nitrides, against 79 K for guessing their median. In 11 temperatures of decomposition, many only bounds and none on Cu or Ni, it was off by 264 K (51%; +264 K), or 135 K (26%; +84 K) with graphite, against 66 K. Those figures count as 650 °C the 2 that didn't grow below that, and the 7 that didn't decompose (1 with graphite)."], "members": [{"member": "Rh(100)", "note": "With shared crowding, 25 K. Its outcome depends on steps whose tops weren't found. The precursor's carbon has no sink in the model's main runs, so any that stays shuts the face, and limits the growth by assumption. A lack of deposition by the precursor alone, or a window's upper end, is therefore no sign that it's stable. Only bare C atoms and chains become graphite, so any other fragments can jam the face, and delay that by over 100 K. RhCl3 (which is assumed to be as volatile as RhI3) leaves as fast as its vapour pressure in the model allows at 475 to 575 °C in rev-vdW-DF2; 550 to 650 °C in r²SCAN+rVV10; 525 to 650 °C in optB88-vdW. That rate is an upper bound, and the pressure can be several powers of ten off, so any etching, onset or end of growth there is unsure."}, {"member": "Rh(111)", "note": "With shared crowding, 75 K. The precursor's carbon has no sink in the model's main runs, so any that stays shuts the face, and limits the growth by assumption. A lack of deposition by the precursor alone, or a window's upper end, is therefore no sign that it's stable. Only bare C atoms and chains become graphite, so any other fragments can jam the face, and delay that by over 100 K. RhCl3 (which is assumed to be as volatile as RhI3) leaves as fast as its vapour pressure in the model allows at 475 to 650 °C in rev-vdW-DF2; 550 to 650 °C in r²SCAN+rVV10; 525 to 650 °C in optB88-vdW. That rate is an upper bound, and the pressure can be several powers of ten off, so any etching, onset or end of growth there is unsure.", "RPBE": 0.0}, {"member": "Rh(211)", "note": "With shared crowding, 75 K. In the model all sites are alike, and each fragment and top has the best place that was found, so on this face every site can act as the step's edge, and the terraces have no paths of their own. The precursor's carbon has no sink in the model's main runs, so any that stays shuts the face, and limits the growth by assumption. A lack of deposition by the precursor alone, or a window's upper end, is therefore no sign that it's stable. Only bare C atoms and chains become graphite, so any other fragments can jam the face, and delay that by over 100 K. RhCl3 (which is assumed to be as volatile as RhI3) leaves as fast as its vapour pressure in the model allows at 475 to 575 °C in rev-vdW-DF2; 550 to 650 °C in r²SCAN+rVV10; 525 to 650 °C in optB88-vdW. That rate is an upper bound, and the pressure can be several powers of ten off, so any etching, onset or end of growth there is unsure."}]}]}